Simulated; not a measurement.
{"material": "amorphous Ge₂₉As₁₃Sb₁₃Te₄₅", "family": "chalcogenide glasses", "design": {"Ge": 29, "As": 13, "Sb": 13, "Si": 0, "Ga": 0, "chalcogens": {"Te": 100}}, "nominal_atomic_percent": {"Ge": 29, "As": 13, "Sb": 13, "Te": 45.0}, "method": "One small cell of this glass, which a learned potential quenched from the melt. r²SCAN-D3 in the DFT code relaxed the atoms without spin, in a cell whose volume the potential had set, and HSE06 was run on the result. A gap lies between a cell's highest filled and lowest empty levels at Γ. The gap without tail states leaves about four orbitals per hundred atoms out of each band. The formation energy is from the elements' crystals, with no correction. The quench is many orders of magnitude faster than any real melt's, and the glass has no hydrogen or pores, so a deposited film may be denser or lighter. This composition may crystallise or unmix when it is really melted. In tests r²SCAN-D3 lowered the potential's resting cells by 20 to 75 meV/atom, so the potential's structures are approximate.", "check_against_measurements": "None of these values has been checked against measurements.", "atoms_in_the_cell": {"As": 10, "Ge": 23, "Sb": 10, "Te": 36}, "shows_crystalline_order": false, "formation_energy_ev_per_atom": 0.027, "r2scan_gap_ev": 0.685, "r2scan_gap_without_tail_states_ev": 1.028, "hse06_gap_ev": 0.959, "hse06_gap_without_tail_states_ev": 1.317, "relaxation": {"converged": true, "steps": 34, "energy_change_ev": -2.355, "largest_force_left_ev_per_angstrom": 0.063}, "structure_from_the_learned_potential": {"cubic_cell_side_angstrom": 13.563, "positions_angstrom": {"As": [[7.97, 4.705, 10.987], [4.19, 8.342, 13.094], [6.053, 1.25, 9.603], [9.897, 1.556, 9.976], [11.387, 2.403, 11.742], [4.906, 6.994, 1.495], [12.13, 10.768, 7.119], [2.098, 7.079, 2.394], [13.225, 8.929, 8.439], [6.786, 12.643, 10.521]], "Ge": [[11.406, 9.738, 4.836], [10.199, 4.569, 12.048], [6.815, 4.377, 13.177], [2.835, 8.817, 6.418], [3.166, 6.938, 8.022], [11.539, 3.422, 6.854], [10.039, 11.312, 8.419], [5.768, 4.778, 6.655], [12.224, 11.583, 1.639], [7.778, 2.265, 10.975], [8.357, 1.503, 6.571], [4.147, 6.58, 11.301], [4.107, 1.74, 11.093], [5.927, 2.454, 3.507], [9.292, 12.765, 10.376], [7.414, 6.388, 1.174], [1.307, 8.333, 4.471], [8.757, 8.282, 2.316], [11.923, 6.43, 2.353], [5.133, 9.053, 2.836], [0.533, 12.317, 7.694], [10.184, 9.049, 11.594], [2.517, 10.847, 7.853]], "Sb": [[6.289, 11.027, 8.391], [12.441, 0.77, 4.387], [6.239, 10.126, 12.788], [10.368, 1.225, 0.391], [0.225, 0.025, 10.088], [1.709, 8.953, 0.528], [1.733, 11.943, 11.981], [9.234, 4.713, 4.408], [11.379, 6.865, 8.552], [2.691, 0.586, 2.897]], "Te": [[8.969, 8.212, 4.912], [12.611, 3.636, 4.464], [4.244, 4.157, 12.465], [0.31, 10.69, 3.813], [4.286, 12.592, 7.119], [11.13, 8.731, 1.155], [9.945, 4.783, 1.141], [7.272, 1.732, 13.536], [8.238, 12.055, 6.573], [5.355, 13.309, 3.312], [1.778, 6.632, 10.236], [7.249, 10.454, 1.951], [10.312, 11.997, 3.525], [10.15, 12.174, 12.774], [3.229, 10.712, 2.107], [1.43, 0.476, 5.708], [11.39, 0.833, 7.209], [5.274, 8.884, 5.448], [3.373, 10.36, 10.31], [3.066, 4.985, 6.359], [7.68, 7.754, 12.351], [13.119, 4.529, 8.529], [11.665, 6.669, 11.395], [12.678, 10.249, 10.627], [8.911, 1.875, 3.931], [3.794, 0.052, 13.053], [2.057, 2.077, 9.518], [8.999, 8.975, 9.043], [0.492, 5.474, 1.115], [3.324, 3.269, 2.922], [6.489, 5.347, 4.041], [13.195, 0.693, 1.339], [5.564, 7.045, 9.138], [9.044, 4.365, 7.297], [5.6, 2.109, 6.205], [12.671, 7.089, 5.136]]}}, "structure_relaxed_by_dft": {"cubic_cell_side_angstrom": 13.563, "positions_angstrom": {"As": [[7.901, 4.658, 11.22], [3.985, 8.058, 13.049], [6.155, 1.219, 9.621], [9.866, 1.547, 9.942], [11.45, 2.282, 11.621], [5.037, 7.106, 1.482], [12.35, 10.959, 7.573], [2.118, 6.923, 2.735], [13.413, 8.936, 8.65], [6.865, 12.59, 10.542]], "Ge": [[12.146, 10.452, 5.159], [10.209, 4.45, 11.984], [7.189, 4.309, 0.106], [2.964, 8.701, 6.4], [3.134, 6.609, 7.781], [11.43, 3.642, 7.026], [10.028, 11.326, 8.477], [5.116, 4.623, 6.021], [12.923, 11.411, 1.721], [7.808, 2.247, 11.062], [8.343, 1.551, 6.727], [4.446, 6.378, 11.106], [4.262, 1.849, 11.2], [5.633, 2.25, 3.194], [9.361, 12.774, 10.433], [7.296, 6.876, 0.558], [1.174, 8.206, 4.68], [8.602, 8.408, 2.061], [11.515, 6.426, 2.309], [5.169, 9.247, 2.723], [0.874, 12.424, 7.894], [10.119, 9.065, 11.589], [2.748, 10.747, 7.931]], "Sb": [[6.36, 11.042, 8.372], [11.696, 1.323, 4.172], [5.448, 10.43, 12.578], [10.493, 1.145, 0.345], [0.341, 0.126, 10.25], [1.653, 8.61, 0.716], [1.631, 12.31, 12.455], [9.057, 4.957, 4.428], [11.507, 6.974, 8.492], [2.55, 0.273, 3.453]], "Te": [[8.857, 8.159, 4.727], [12.375, 4.208, 4.668], [4.418, 4.096, 12.682], [0.951, 10.847, 4.11], [4.359, 12.688, 7.381], [10.945, 8.733, 0.949], [10.196, 4.342, 1.051], [7.565, 1.149, 13.436], [8.348, 12.024, 6.548], [5.199, 12.97, 3.603], [1.928, 6.444, 10.099], [7.236, 10.664, 1.887], [10.8, 11.91, 3.503], [10.396, 12.068, 12.692], [3.258, 10.762, 1.742], [1.4, 0.783, 6.116], [11.325, 0.991, 6.972], [5.397, 8.836, 5.293], [3.205, 10.147, 10.503], [2.495, 4.833, 5.924], [7.295, 8.305, 11.882], [13.149, 4.474, 8.722], [11.565, 6.675, 11.422], [12.816, 10.179, 10.853], [8.855, 1.827, 4.029], [4.037, 0.145, 13.139], [2.014, 2.345, 9.991], [9.165, 8.906, 8.795], [0.304, 5.486, 1.49], [2.975, 2.99, 3.038], [6.282, 5.248, 3.726], [0.095, 0.383, 0.883], [5.666, 5.963, 8.212], [8.896, 4.565, 7.253], [5.504, 2.037, 5.94], [12.011, 7.796, 5.059]]}}, "run_times": ["a learned potential's quench at 0.5 K/ps in LAMMPS, 4 melts to a run, 4 runs (400 atoms): 5,782 to 7,495 s each on 4 vCPUs (AMD EPYC).", "a learned potential's quench of 6 small cells in LAMMPS (78 atoms): 263 s on 4 vCPUs (AMD EPYC).", "r²SCAN-D3 relaxation, 6 runs (78 to 81 atoms): 167 to 467 s each on 16 vCPUs (AMD EPYC, Intel Xeon).", "r²SCAN-D3 single point, 6 runs (78 to 81 atoms): 10 to 46 s each on 16 vCPUs (AMD EPYC, Intel Xeon).", "HSE06 single point, 6 runs (78 to 81 atoms): 29 to 73 s each on 16 vCPUs (AMD EPYC, Intel Xeon)."]}